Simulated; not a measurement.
{"series": "On bare CaO(100), one Ca atom takes 2 Cl and then 1 of a neutral base", "what_changes": "the ligand", "about": "These values are gathered from the members' own records, and the series may have further members that aren't given here. A pair of members is compared in the methods that have both. The methods disagree on it if two put it in opposite orders, each by more than any stated margin, and it's otherwise too close to tell if one is within that margin. Signs are counted likewise. A percentage is null where the mean size is within the margin. Agreement between methods doesn't show that they're right.", "quantities": [{"quantity": "the energy to take up the last ligand, in eV", "methods_and_checks": ["A model of a step in thermal atomic layer etching. Materials and reagents are varied systematically, so this pair needn't be a known or workable etch. Each value is the energy of its equation's right side less the left, so a large positive one is a very unfavourable step. What isn't in square brackets is a gas. Each gas is the one written molecule, though some would condense or form dimers, as those of Al and Ga do strongly. Plane-wave PAW DFT, with no zero-point terms. Learned potentials proposed the structures, r²SCAN+rVV10 converged them, and any other method is a single point on those. RPBE has no dispersion term, so can put a state that dispersion binds, as it does a large adsorbed molecule, far too high. This sort of step hasn't been checked against measurements on surfaces. With two or more ligands on the atom, one search alone can miss a far lower form. "], "members": [{"member": "CO", "note": "One of its states wasn't found as a sound minimum, though it may have one."}, {"member": "NH₃", "note": "[Ca with 2 Cl, 2 H] + NH₃ → [Ca with 2 Cl and 1 NH₃, 2 H]. By a learned potential, the surface with 2 Cl and 1 NH₃ on its Ca atom and 2 H on its O atoms is metastable by about 1.1 eV.", "r²SCAN+rVV10": -0.18, "HSE06-D3(BJ)": -0.12, "rev-vdW-DF2": -0.14, "RPBE": 0.04, "ωB97M-V": -0.21}, {"member": "TMEDA", "note": "[Ca with 2 Cl, 2 H] + TMEDA → [Ca with 2 Cl and 1 TMEDA, 2 H]. TMEDA is tetramethylethylenediamine. By a learned potential, the surface with 2 Cl and 1 TMEDA on its Ca atom and 2 H on its O atoms is metastable by about 0.7 eV.", "r²SCAN+rVV10": -0.92, "HSE06-D3(BJ)": -1.09, "rev-vdW-DF2": -0.77, "RPBE": 0.41, "ωB97M-V": -1.05}, {"member": "py", "note": "[Ca with 2 Cl, 2 H] + pyridine → [Ca with 2 Cl and 1 py, 2 H]. py is pyridine. By a learned potential, the surface with 2 Cl and 1 py on its Ca atom and 2 H on its O atoms is metastable by about 0.3 eV.", "r²SCAN+rVV10": -0.91, "HSE06-D3(BJ)": -0.98, "rev-vdW-DF2": -0.82, "RPBE": -0.18, "ωB97M-V": -0.95}], "agreement": {"margin": 0.03, "all methods but RPBE": {"on_each_member's_sign": {"agree": 3, "disagree": 0}, "on_each_pair's_order": {"agree": 2, "disagree": 1}}, "all methods": {"on_each_member's_sign": {"agree": 1, "disagree": 2}, "on_each_pair's_order": {"agree": 1, "disagree": 2}}, "HSE06-D3(BJ) against r²SCAN+rVV10": {"on_each_member's_sign": {"agree": 3, "disagree": 0}, "on_each_pair's_order": {"agree": 2, "disagree": 0, "too_close_to_tell": 1}, "mean_difference": -0.06, "mean_absolute_difference_as_percent_of_the_mean_size": 14.9, "mean_absolute_difference_in_changes_between_members_as_percent_of_their_mean_size": 31.1}, "rev-vdW-DF2 against r²SCAN+rVV10": {"on_each_member's_sign": {"agree": 3, "disagree": 0}, "on_each_pair's_order": {"agree": 2, "disagree": 0, "too_close_to_tell": 1}, "mean_difference": 0.0933, "mean_absolute_difference_as_percent_of_the_mean_size": 13.9, "mean_absolute_difference_in_changes_between_members_as_percent_of_their_mean_size": 14.9}, "ωB97M-V against r²SCAN+rVV10": {"on_each_member's_sign": {"agree": 3, "disagree": 0}, "on_each_pair's_order": {"agree": 2, "disagree": 0, "too_close_to_tell": 1}, "mean_difference": -0.0667, "mean_absolute_difference_as_percent_of_the_mean_size": 10.0, "mean_absolute_difference_in_changes_between_members_as_percent_of_their_mean_size": 13.5}, "RPBE against r²SCAN+rVV10": {"on_each_member's_sign": {"agree": 1, "disagree": 2}, "on_each_pair's_order": {"agree": 1, "disagree": 1, "too_close_to_tell": 1}, "mean_difference": 0.76, "mean_absolute_difference_as_percent_of_the_mean_size": 113.4, "mean_absolute_difference_in_changes_between_members_as_percent_of_their_mean_size": 150.0}}}, {"quantity": "the energy for the atom to leave with its ligands, in eV", "methods_and_checks": ["A model of a step in thermal atomic layer etching. Materials and reagents are varied systematically, so this pair needn't be a known or workable etch. Each value is the energy of its equation's right side less the left, so a large positive one is a very unfavourable step. What isn't in square brackets is a gas. Each gas is the one written molecule, though some would condense or form dimers, as those of Al and Ga do strongly. Plane-wave PAW DFT, with no zero-point terms. Learned potentials proposed the structures, r²SCAN+rVV10 converged them, and any other method is a single point on those. RPBE has no dispersion term, so can put a state that dispersion binds, as it does a large adsorbed molecule, far too high. This sort of step hasn't been checked against measurements on surfaces. With two or more ligands on the atom, one search alone can miss a far lower form. "], "members": [{"member": "CO", "note": "One of its states wasn't found as a sound minimum, though it may have one."}, {"member": "NH₃", "note": "[Ca with 2 Cl and 1 NH₃, 2 H] → [vacancy, 2 H] + CaCl₂(NH₃). By a learned potential, the surface with 2 Cl and 1 NH₃ on its Ca atom and 2 H on its O atoms is metastable by about 1.1 eV.", "r²SCAN+rVV10": 3.68, "HSE06-D3(BJ)": 4.05, "rev-vdW-DF2": 3.29, "RPBE": 2.07, "ωB97M-V": 3.71}, {"member": "TMEDA", "note": "[Ca with 2 Cl and 1 TMEDA, 2 H] → [vacancy, 2 H] + CaCl₂(TMEDA). By a learned potential, the surface with 2 Cl and 1 TMEDA on its Ca atom and 2 H on its O atoms is metastable by about 0.7 eV.", "r²SCAN+rVV10": 3.45, "HSE06-D3(BJ)": 4.03, "rev-vdW-DF2": 3.0, "RPBE": 1.13, "ωB97M-V": 3.54}, {"member": "py", "note": "[Ca with 2 Cl and 1 py, 2 H] → [vacancy, 2 H] + CaCl₂(py). By a learned potential, the surface with 2 Cl and 1 py on its Ca atom and 2 H on its O atoms is metastable by about 0.3 eV.", "r²SCAN+rVV10": 4.22, "HSE06-D3(BJ)": 4.7, "rev-vdW-DF2": 3.77, "RPBE": 2.18, "ωB97M-V": 4.24}], "agreement": {"margin": 0.03, "all methods but RPBE": {"on_each_member's_sign": {"agree": 3, "disagree": 0}, "on_each_pair's_order": {"agree": 2, "disagree": 0, "too_close_to_tell": 1}}, "all methods": {"on_each_member's_sign": {"agree": 3, "disagree": 0}, "on_each_pair's_order": {"agree": 2, "disagree": 0, "too_close_to_tell": 1}}, "HSE06-D3(BJ) against r²SCAN+rVV10": {"on_each_member's_sign": {"agree": 3, "disagree": 0}, "on_each_pair's_order": {"agree": 2, "disagree": 0, "too_close_to_tell": 1}, "mean_difference": 0.477, "mean_absolute_difference_as_percent_of_the_mean_size": 12.6, "mean_absolute_difference_in_changes_between_members_as_percent_of_their_mean_size": 27.3}, "rev-vdW-DF2 against r²SCAN+rVV10": {"on_each_member's_sign": {"agree": 3, "disagree": 0}, "on_each_pair's_order": {"agree": 3, "disagree": 0}, "mean_difference": -0.43, "mean_absolute_difference_as_percent_of_the_mean_size": 11.4, "mean_absolute_difference_in_changes_between_members_as_percent_of_their_mean_size": 7.8}, "ωB97M-V against r²SCAN+rVV10": {"on_each_member's_sign": {"agree": 3, "disagree": 0}, "on_each_pair's_order": {"agree": 3, "disagree": 0}, "mean_difference": 0.0467, "mean_absolute_difference_as_percent_of_the_mean_size": 1.2, "mean_absolute_difference_in_changes_between_members_as_percent_of_their_mean_size": 9.1}, "RPBE against r²SCAN+rVV10": {"on_each_member's_sign": {"agree": 3, "disagree": 0}, "on_each_pair's_order": {"agree": 3, "disagree": 0}, "mean_difference": -1.99, "mean_absolute_difference_as_percent_of_the_mean_size": 52.6, "mean_absolute_difference_in_changes_between_members_as_percent_of_their_mean_size": 92.2}}}, {"quantity": "the energy of the whole removal from this site, in eV", "methods_and_checks": ["A model of a step in thermal atomic layer etching. Materials and reagents are varied systematically, so this pair needn't be a known or workable etch. Each value is the energy of its equation's right side less the left, so a large positive one is a very unfavourable step. What isn't in square brackets is a gas. Each gas is the one written molecule, though some would condense or form dimers, as those of Al and Ga do strongly. Plane-wave PAW DFT, with no zero-point terms. Learned potentials proposed the structures, r²SCAN+rVV10 converged them, and any other method is a single point on those. RPBE has no dispersion term, so can put a state that dispersion binds, as it does a large adsorbed molecule, far too high. This sort of step hasn't been checked against measurements on surfaces. With two or more ligands on the atom, one search alone can miss a far lower form. "], "members": [{"member": "CO", "note": "[surface] + 2 HCl + CO → [vacancy, 2 H] + CaCl₂(CO).", "r²SCAN+rVV10": -0.26, "HSE06-D3(BJ)": -0.07, "rev-vdW-DF2": -0.14, "RPBE": -0.58, "ωB97M-V": -0.15}, {"member": "NH₃", "note": "[surface] + 2 HCl + NH₃ → [vacancy, 2 H] + CaCl₂(NH₃).", "r²SCAN+rVV10": -0.94, "HSE06-D3(BJ)": -0.76, "rev-vdW-DF2": -0.79, "RPBE": -1.19, "ωB97M-V": -0.87}, {"member": "TMEDA", "note": "[surface] + 2 HCl + TMEDA → [vacancy, 2 H] + CaCl₂(TMEDA).", "r²SCAN+rVV10": -1.91, "HSE06-D3(BJ)": -1.74, "rev-vdW-DF2": -1.71, "RPBE": -1.76, "ωB97M-V": -1.87}, {"member": "py", "note": "[surface] + 2 HCl + pyridine → [vacancy, 2 H] + CaCl₂(py).", "r²SCAN+rVV10": -1.13, "HSE06-D3(BJ)": -0.97, "rev-vdW-DF2": -0.99, "RPBE": -1.3, "ωB97M-V": -1.08}], "agreement": {"margin": 0.03, "all methods but RPBE": {"on_each_member's_sign": {"agree": 4, "disagree": 0}, "on_each_pair's_order": {"agree": 6, "disagree": 0}}, "all methods": {"on_each_member's_sign": {"agree": 4, "disagree": 0}, "on_each_pair's_order": {"agree": 6, "disagree": 0}}, "HSE06-D3(BJ) against r²SCAN+rVV10": {"on_each_member's_sign": {"agree": 4, "disagree": 0}, "on_each_pair's_order": {"agree": 6, "disagree": 0}, "mean_difference": 0.175, "mean_absolute_difference_as_percent_of_the_mean_size": 16.5, "mean_absolute_difference_in_changes_between_members_as_percent_of_their_mean_size": 1.9}, "rev-vdW-DF2 against r²SCAN+rVV10": {"on_each_member's_sign": {"agree": 4, "disagree": 0}, "on_each_pair's_order": {"agree": 6, "disagree": 0}, "mean_difference": 0.152, "mean_absolute_difference_as_percent_of_the_mean_size": 14.4, "mean_absolute_difference_in_changes_between_members_as_percent_of_their_mean_size": 4.9}, "ωB97M-V against r²SCAN+rVV10": {"on_each_member's_sign": {"agree": 4, "disagree": 0}, "on_each_pair's_order": {"agree": 6, "disagree": 0}, "mean_difference": 0.0675, "mean_absolute_difference_as_percent_of_the_mean_size": 6.4, "mean_absolute_difference_in_changes_between_members_as_percent_of_their_mean_size": 4.5}, "RPBE against r²SCAN+rVV10": {"on_each_member's_sign": {"agree": 4, "disagree": 0}, "on_each_pair's_order": {"agree": 6, "disagree": 0}, "mean_difference": -0.148, "mean_absolute_difference_as_percent_of_the_mean_size": 21.0, "mean_absolute_difference_in_changes_between_members_as_percent_of_their_mean_size": 29.0}}}, {"quantity": "the energy of the whole removal from the bulk crystal, in eV", "methods_and_checks": ["A model of a step in thermal atomic layer etching. Materials and reagents are varied systematically, so this pair needn't be a known or workable etch. Each value is the energy of its equation's right side less the left, so a large positive one is a very unfavourable step. What isn't in square brackets is a gas. Each gas is the one written molecule, though some would condense or form dimers, as those of Al and Ga do strongly. Plane-wave PAW DFT, with no zero-point terms. Learned potentials proposed the structures, r²SCAN+rVV10 converged them, and any other method is a single point on those. RPBE has no dispersion term, so can put a state that dispersion binds, as it does a large adsorbed molecule, far too high. This sort of step hasn't been checked against measurements on surfaces. With two or more ligands on the atom, one search alone can miss a far lower form. "], "members": [{"member": "CO", "note": "[Ca's share of the crystal] + 2 HCl + CO → CaCl₂(CO) + H₂O.", "r²SCAN+rVV10": 0.55, "HSE06-D3(BJ)": 0.66, "rev-vdW-DF2": 0.54, "RPBE": -0.2, "ωB97M-V": 0.56}, {"member": "NH₃", "note": "[Ca's share of the crystal] + 2 HCl + NH₃ → CaCl₂(NH₃) + H₂O.", "r²SCAN+rVV10": -0.13, "HSE06-D3(BJ)": -0.03, "rev-vdW-DF2": -0.11, "RPBE": -0.81, "ωB97M-V": -0.15}, {"member": "TMEDA", "note": "[Ca's share of the crystal] + 2 HCl + TMEDA → CaCl₂(TMEDA) + H₂O.", "r²SCAN+rVV10": -1.11, "HSE06-D3(BJ)": -1.02, "rev-vdW-DF2": -1.03, "RPBE": -1.38, "ωB97M-V": -1.16}, {"member": "py", "note": "[Ca's share of the crystal] + 2 HCl + pyridine → CaCl₂(py) + H₂O.", "r²SCAN+rVV10": -0.33, "HSE06-D3(BJ)": -0.24, "rev-vdW-DF2": -0.31, "RPBE": -0.93, "ωB97M-V": -0.36}], "agreement": {"margin": 0.03, "all methods but RPBE": {"on_each_member's_sign": {"agree": 3, "disagree": 0, "too_close_to_tell": 1}, "on_each_pair's_order": {"agree": 6, "disagree": 0}}, "all methods": {"on_each_member's_sign": {"agree": 2, "disagree": 1, "too_close_to_tell": 1}, "on_each_pair's_order": {"agree": 6, "disagree": 0}}, "HSE06-D3(BJ) against r²SCAN+rVV10": {"on_each_member's_sign": {"agree": 3, "disagree": 0, "too_close_to_tell": 1}, "on_each_pair's_order": {"agree": 6, "disagree": 0}, "mean_difference": 0.0975, "mean_absolute_difference_as_percent_of_the_mean_size": 18.4, "mean_absolute_difference_in_changes_between_members_as_percent_of_their_mean_size": 1.4}, "rev-vdW-DF2 against r²SCAN+rVV10": {"on_each_member's_sign": {"agree": 4, "disagree": 0}, "on_each_pair's_order": {"agree": 6, "disagree": 0}, "mean_difference": 0.0275, "mean_absolute_difference_as_percent_of_the_mean_size": 6.1, "mean_absolute_difference_in_changes_between_members_as_percent_of_their_mean_size": 5.2}, "ωB97M-V against r²SCAN+rVV10": {"on_each_member's_sign": {"agree": 4, "disagree": 0}, "on_each_pair's_order": {"agree": 6, "disagree": 0}, "mean_difference": -0.0225, "mean_absolute_difference_as_percent_of_the_mean_size": 5.2, "mean_absolute_difference_in_changes_between_members_as_percent_of_their_mean_size": 3.7}, "RPBE against r²SCAN+rVV10": {"on_each_member's_sign": {"agree": 3, "disagree": 1}, "on_each_pair's_order": {"agree": 6, "disagree": 0}, "mean_difference": -0.575, "mean_absolute_difference_as_percent_of_the_mean_size": 108.5, "mean_absolute_difference_in_changes_between_members_as_percent_of_their_mean_size": 29.3}}}]}